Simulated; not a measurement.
{"title": "Diffusion of Re through MoSi₂, as an interstitial", "series": ["Guests in MoSi₂, between the sites", "Re in silicides, between the sites"], "method": "Plane-wave PAW DFT in our DFT code, in a neutral periodic cell of the ideal crystal, of fixed size, at 0 K, with no zero-point energy or spin–orbit coupling. The learned potential PET-OMat-S 1.0 proposed starting structures, and gives none of the values. r²SCAN relaxed them with quicker settings: a 2×2×2 k-mesh, a smearing of 0.2 eV, coarser grids, larger cores for a host's late metals, and plane waves that fade out around 390 eV. r²SCAN's energies are single points at those structures, on a 5×5×5 mesh (interpolated from a coarser one) with that cutoff at 450 eV and a search for lower electronic and magnetic states, and are extrapolated from a smearing of 0.1 eV to none. PBEsol, RPBE and optB86b-vdW gave single points on the coarse mesh, with spin only where r²SCAN has moments and with those structures stretched to each one's own lattice, and take r²SCAN's correction for the mesh.", "search": "The potential found 14 forms and tried 81 paths between them. r²SCAN then made 26 relaxations, screened the saddles that could matter by single points, and made 24 climbing-image elastic bands, from bent starts. No saddle's vibrations were calculated. The search lets the guest push out a host atom that stays near, but adds no other defect to the ideal crystal. This is diffusion through the perfect lattice, while in a real film grain boundaries are often much faster.", "definitions": "The migration barrier is the highest saddle of the lowest path found on which the guest can travel without end, over the defect's lowest form. The highest saddle over the guest's own element is the solution energy plus the barrier. The guest comes from hexagonal close-packed Re. A relaxation volume is by how much the defect would swell the crystal at a fixed shape (which the bulk modulus also assumes), and directions are on the conventional cell's three axes.", "known_errors": "Interstitials' barriers in compounds haven't been checked against measurements. In tests, a final mesh 1.6 times as dense moved 9 barriers by 0.01 eV on average (0.4% of their size, and 0.03 eV at most), and 21 vacancies' formation energies by 0.03 eV on average (1.4% of their size, and 0.13 eV at most). Cells of twice the size moved 14 barriers by 0.09 eV on average (3.0% of their size, and 0.39 eV at most), and 12 vacancies' formation energies by 0.07 eV on average (2.3% of their size, and 0.29 eV at most). VASP in our DFT code's place moved 7 barriers by 0.01 eV on average (0.3% of their size, and 0.02 eV at most), and 4 vacancies' formation energies by 0.01 eV on average (0.3% of their size, and 0.02 eV at most). The search can miss a lower path or form. Of 53 routes that a test searched again, twice as hard and with other potentials, 4 ended with a saddle or a resting form over 0.1 eV lower, and 2 with one that much higher, by up to 23% of the barrier. ", "host": {"name": "MoSi₂", "structure": "tetragonal MoSi₂ type", "space_group": "I4/mmm (139)", "r²SCAN lattice constants, Å": [3.202, 3.202, 7.819], "r²SCAN bulk modulus, GPa": 219, "supercell": "192 sites, at least 15.01 Å from their images", "formation energy, eV per atom": {"r²SCAN": -0.47, "PBEsol": -0.6, "RPBE": -0.46, "optB86b-vdW": -0.46}, "r²SCAN mean Bader charges, e": {"Mo": 0.15, "Si": -0.08}, "r²SCAN chemical potentials, in eV from the pure elements'": {"Mo-rich": {"Mo": 0.0, "Si": -0.71}, "Si-rich": {"Mo": -1.41, "Si": 0.0}}}, "values": {"migration barrier, eV": {"r²SCAN": 1.46, "PBEsol": 1.36, "RPBE": 1.28, "optB86b-vdW": 1.29}, "solution energy, eV": {"r²SCAN": 7.54, "PBEsol": 7.61, "RPBE": 7.14, "optB86b-vdW": 7.19}, "highest saddle over the guest's own element, eV": {"r²SCAN": 9.01, "PBEsol": 8.97, "RPBE": 8.41, "optB86b-vdW": 8.48}, "directions": "That barrier is for travel within the (0 0 1) plane or any equivalent.", "migration barrier in all three dimensions, eV": {"r²SCAN": 2.37, "PBEsol": 2.09, "RPBE": 2.02, "optB86b-vdW": 2.01}, "with the guest never resting on a host atom's site": {"lowest such form over the lowest of all, eV": {"r²SCAN": 0.12, "PBEsol": 0.09, "RPBE": 0.08, "optB86b-vdW": 0.08}, "migration barrier from that form, eV": {"r²SCAN": 1.34, "PBEsol": 1.27, "RPBE": 1.19, "optB86b-vdW": 1.21}}, "agreement": "r²SCAN, PBEsol, RPBE and optB86b-vdW put the migration barrier from 1.28 to 1.46 eV, a spread of 12% of r²SCAN's value."}, "rates": {"about": "Each is log₁₀ of a rate in s⁻¹, as ν exp(−E/kT) with that functional's energy. ν is 2.4 THz, the frequency in a sine-shaped well of the limiting hop's r²SCAN height, length and mass. That leaves out the entropy and the number of equivalent hops, which can add two or more decades, and an error of 0.1 eV is 0.75 decades at 400 °C.", "one interstitial's passages over the highest saddle": {"100 °C": {"r²SCAN": -7.4, "PBEsol": -6.0, "RPBE": -4.8, "optB86b-vdW": -5.0}, "400 °C": {"r²SCAN": 1.4, "PBEsol": 2.2, "RPBE": 2.8, "optB86b-vdW": 2.7}, "800 °C": {"r²SCAN": 5.5, "PBEsol": 6.0, "RPBE": 6.4, "optB86b-vdW": 6.3}}}, "the lowest form, in r²SCAN": {"form": "The guest is on a site of Mo, 0.34 Å from its centre. Empty or shared site: Si (2.9 Å from the guest). An atom of Mo (2.5 Å from the guest) lies off the sites, 2.36 Å from an atom of Si. An atom of Si (4.1 Å from the guest) lies off the sites, 2.19 Å from an atom of Si.", "guest's nearest atoms' distances, Å": {"Si": [2.42, 2.46, 2.5, 2.51, 2.57, 2.66, 2.71, 2.86, 2.9], "Mo": [2.5, 2.97, 3.14]}, "guest's moment, μB": 0.0, "relaxation volume, Å³": 26.4, "atoms around the guest (x y z from it, Å)": "Si 1.38 -1.59 -1.20; Si 1.35 1.68 -1.18; Si -0.25 0.05 -2.48; Mo -1.89 0.70 1.48; Si 1.38 -1.55 1.41; Si 1.38 1.64 1.41; Si -1.90 -1.47 -1.14; Si -1.90 1.60 -1.08; Si -0.08 0.07 2.86; Si -1.92 -1.68 1.39; Mo 2.96 0.07 0.14; Mo -0.28 -3.12 0.13; Mo -0.27 3.26 0.18"}, "the highest saddle, in r²SCAN": {"on a hop in which": "the guest moves 2.39 Å, an atom of Si moves 1.44 Å and an atom of Si moves 1.33 Å", "guest's nearest atoms' distances, Å": {"Si": [2.16, 2.17, 2.28, 2.42], "Mo": [2.37, 2.75]}, "guest's moment, μB": 0.0, "relaxation volume, Å³": 31.6, "atoms around the guest (x y z from it, Å)": "Si -1.56 -1.49 0.05; Si 0.38 1.59 1.43; Si 2.22 -0.39 -0.34; Mo 0.45 1.40 -1.86; Si 0.47 -2.11 1.11; Mo 0.34 -2.13 -1.70; Mo -1.36 -0.38 2.45; Si -1.26 2.74 -0.29; Mo 1.93 -0.36 2.33; Si -1.25 -0.40 -2.82; Si -2.84 1.18 1.06; Mo -2.84 1.18 -1.57; Si 1.98 2.83 -0.33"}, "path": {"about": "Energies here are r²SCAN's with the quicker settings, over form A, which is the lowest with the final ones. These hops can be repeated without end, and each round advances the guest by 2.26 Å along [1 1 0] on average.", "forms": {"A": {"energy, eV": 0.0, "form": "The guest is on a site of Mo, 0.34 Å from its centre. Empty or shared site: Si (2.9 Å from the guest). An atom of Mo (2.5 Å from the guest) lies off the sites, 2.36 Å from an atom of Si. An atom of Si (4.1 Å from the guest) lies off the sites, 2.19 Å from an atom of Si."}, "B": {"energy, eV": 0.1, "form": "The guest lies off the sites, 1.03 Å from the nearest. Empty or shared site: Si (1.0 Å from the guest). An atom of Si (2.3 Å from the guest) lies off the sites, 2.2 Å from an atom of Si."}}, "hops": [{"from": "B", "to": "B", "in which": "the guest moves 2.39 Å, an atom of Si moves 1.44 Å and an atom of Si moves 1.33 Å", "top, eV": 1.51}]}, "run_times": ["r²SCAN relaxation of the perfect supercell, in our DFT code (192 atoms): 129 s on 16 vCPUs (AMD EPYC).", "r²SCAN single points at the full cutoff, on the fine mesh with a search for lower electronic states, and on the coarse mesh, in our DFT code (192 atoms): 718 s on 32 vCPUs (AMD EPYC).", "single points in PBEsol, RPBE, optB86b-vdW, in our DFT code (192 atoms): 216 s on 8 vCPUs (AMD EPYC).", "relaxations of a reference crystal or molecule in each functional, in our DFT code, 8 runs (1 to 8 atoms): 5 to 59 s each on 8 vCPUs (AMD EPYC).", "a search for forms and paths with the learned potential PET-OMat-S 1.0, which only proposes structures, 2 runs (193 atoms): 1,271 to 1,611 s each on 8 vCPUs (AMD EPYC).", "a stretch of the search for the lowest path, which is many r²SCAN relaxations and elastic bands, in our DFT code (193 atoms): 1,489 s on one H100.", "r²SCAN single points at the full cutoff, on the fine mesh with a search for lower electronic states, and on the coarse mesh, in our DFT code, 6 runs (193 atoms): 52 to 78 s each on one H100.", "single points in PBEsol, RPBE, optB86b-vdW, in our DFT code (193 atoms): 56 s on one H100."]}